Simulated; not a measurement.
{"formula": "RbBaBiO4", "space_group": "I4mm", "property": "orbital make-up of the electronic states", "method": {"name": "r²SCAN, with Löwdin's projections of the states", "program": "our DFT code", "known_error": "In our tests on 61 crystals, our DFT code and VASP agreed within 0.05 eV on a centre and 1 point on a share nine times in ten, but another choice of orbitals often changes a share by 10 to 60% of itself, and typically moves a centre by 0.1 eV, or by 0.3 for an early metal's d and 0.7 for a metal's p."}, "notes": ["Our DFT code projects the states on free atoms' orbitals, made orthogonal by Löwdin's method, and our own script averages over energy, so counts and shares are approximate.", "A shell's centre is the mean energy of the middle 80% of its filled states, over all its element's atoms, and its marks are the means around their 10% and 90% points. Its count includes its share of the bonds, so a formally empty shell has one too.", "What a shell has below the lowest energy that is counted, as in the 2s bands of N, O and F, is left out, so its count can be short.", "Energies are from the valence-band top, and states are counted down to −12 eV, or −17 for Rb 4p, Ba 5p and Bi 6s. A shell may have gaps between its marks, so its centre is a mean and needn't be a level. Weight in a distant band can pull a mark far out, and the centre too.", "The shares of the highest filled and the lowest empty state are means over any states that are degenerate with them. Those within 0.3 eV can differ, since a flatter band nearby can outweigh that state.", "The rest of the states lies in shells that aren't named, such as most elements' outer s, or in no orbital, as between the atoms. Most metals' empty p shells aren't projected on, so their neighbours' counts and shares take in part of that weight.", "The empty d shell of Ba is projected on for the shares, and not for the counts.", "The d shell of Ba is wide enough to take in part of the neighbours' states, so its weight in the filled states can be too high.", "These states are calculated without spin–orbit coupling, which would split Ba 5p, Bi 6p and Rb 4p.", "The remaining notes are on the crystal's structure and ground state.", "The gap in r²SCAN is typically 20 to 30% too narrow, by our tests."], "values": {"filled_shells": {"Rb 4p": {"electrons_per_atom": 6.0, "centre_eV": -8.83, "lower_mark_eV": -9.0, "upper_mark_eV": -8.6}, "Ba 5p": {"electrons_per_atom": 5.9, "centre_eV": -10.58, "lower_mark_eV": -10.7, "upper_mark_eV": -10.0}, "Bi 6s": {"electrons_per_atom": 1.0, "centre_eV": -8.35, "lower_mark_eV": -10.5, "upper_mark_eV": -5.7}, "Bi 6p": {"electrons_per_atom": 1.1, "centre_eV": -3.48, "lower_mark_eV": -6.3, "upper_mark_eV": -1.8}, "O 2p": {"electrons_per_atom": 5.1, "centre_eV": -1.28, "lower_mark_eV": -4.3, "upper_mark_eV": -0.3}}, "shares_within_0.3_eV_of_the_valence_band_top_percent": {"O 2p": 96, "Ba 5d": 2, "the rest": 2}, "shares_within_0.3_eV_of_the_conduction_band_bottom_percent": {"O 2p": 63, "Bi 6s": 19, "Ba 5d": 2, "the rest": 15}, "shares_of_the_highest_filled_state_percent": {"O 2p": 98, "the rest": 1}, "shares_of_the_lowest_empty_state_percent": {"O 2p": 61, "Bi 6s": 16, "Ba 5d": 1, "the rest": 22}}, "structure": {"cell": {"a": 4.28, "c": 13.487}, "sites": [["Rb", "2a", 0, 0, 0], ["Ba", "2a", 0, 0, 0.2983], ["Bi", "2a", 0, 0, 0.6454], ["O", "2a", 0, 0, 0.4949], ["O", "2a", 0, 0, 0.7986], ["O", "4b", 0, 0.5, 0.1604]], "relaxed_in": "r²SCAN", "starting_structure": "a guess, made by putting other elements into another crystal's structure, and relaxing or resizing it with learned potentials"}, "ground_state": {"method": "r²SCAN", "program": "our DFT code", "energy_above_hull_meV_per_atom": 0, "magnetic_order": "none"}, "notes_on_the_results": {"notes": ["The highest energy at which Rb 4p holds most of the states is −8.58 eV, with no empty range between that and the next filled states. The highest energy at which Ba 5p holds most of the states is −10.38 eV, and the next band begins 0.50 eV above that."]}, "run_times": {"this_property": ["Our DFT code, r²SCAN single point with density of states, 2 runs (7 atoms, 6×6×6 k-mesh, 14×14×14 k-mesh for the density of states): 12 to 21 s each on 16 vCPUs.", "Of these, the runs added for the analysis of the shells (methods run: r²SCAN) used 5.6 vCPU-minutes.", "Of these, the runs added for the analysis of the band edges (methods run: r²SCAN) used 3.2 vCPU-minutes.", "A calculation may also rest on runs that weren't added for it."]}}